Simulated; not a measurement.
{"formula": "Sr3YIrO6", "space_group": "R-3c", "property": "orbital make-up of the electronic states", "method": {"name": "r²SCAN, with Löwdin's projections of the states", "program": "our DFT code", "known_error": "In our tests on 61 crystals, our DFT code and VASP agreed within 0.05 eV on a centre and 1 point on a share nine times in ten, but another choice of orbitals often changes a share by 10 to 60% of itself, and typically moves a centre by 0.1 eV, or by 0.3 for an early metal's d and 0.7 for a metal's p."}, "notes": ["Our DFT code projects the states on free atoms' orbitals, made orthogonal by Löwdin's method, and our own script averages over energy, so counts and shares are approximate.", "A shell's centre is the mean energy of the middle 80% of its filled states, over all its element's atoms, and its marks are the means around their 10% and 90% points. Its count includes its share of the bonds, so a formally empty shell has one too.", "What a shell has below the lowest energy that is counted, as in the 2s bands of N, O and F, is left out, so its count can be short.", "Energies are from the valence-band top, and states are counted down to −12 eV. A shell may have gaps between its marks, so its centre is a mean and needn't be a level. Weight in a distant band can pull a mark far out, and the centre too.", "The shares of the highest filled and the lowest empty state are means over any states that are degenerate with them. Those within 0.3 eV can differ, since a flatter band nearby can outweigh that state.", "The rest of the states lies in shells that aren't named, such as most elements' outer s, or in no orbital, as between the atoms. Most metals' empty p shells aren't projected on, so their neighbours' counts and shares take in part of that weight.", "The empty d shell of Sr is projected on for the shares, and not for the counts.", "The d shells of Sr and Y are wide enough to take in part of the neighbours' states, so their weight in the filled states can be too high.", "These states are calculated without spin–orbit coupling, which would split Ir 5d.", "The remaining notes are on the crystal's structure and ground state.", "In our tests on compounds of Rh, Ir, Pd, Pt or Au with oxygen or a halogen, the gap in r²SCAN was typically 30 to 50% narrower than HSE06's, which may itself be too wide.", "With spin–orbit coupling a gap in r²SCAN is usually too narrow, so it needn't be nearer the real one than the gap without."], "values": {"filled_shells": {"Y 4d": {"electrons_per_atom": 1.3, "centre_eV": -3.93, "lower_mark_eV": -5.7, "upper_mark_eV": -1.6}, "Ir 5d": {"electrons_per_atom": 7.1, "centre_eV": -2.59, "lower_mark_eV": -5.4, "upper_mark_eV": -0.1}, "O 2p": {"electrons_per_atom": 5.1, "centre_eV": -3.54, "lower_mark_eV": -5.3, "upper_mark_eV": -1.8}}, "shares_within_0.3_eV_of_the_valence_band_top_percent": {"Ir 5d": 61, "O 2p": 33, "Sr 4d": 3, "Y 4d": 2, "the rest": 2}, "shares_within_0.3_eV_of_the_conduction_band_bottom_percent": {"Ir 5d": 33, "Sr 4d": 24, "O 2p": 18, "Y 4d": 14, "the rest": 11}, "shares_of_the_highest_filled_state_percent": {"Ir 5d": 60, "O 2p": 36, "Sr 4d": 1, "the rest": 3}, "shares_of_the_lowest_empty_state_percent": {"Sr 4d": 38, "Y 4d": 25, "Ir 5d": 15, "O 2p": 14, "the rest": 7}}, "structure": {"cell": {"a": 9.774, "c": 11.408}, "sites": [["Sr", "18e", 0.369, 0, 0.25], ["Y", "6a", 0, 0, 0.25], ["Ir", "6b", 0, 0, 0], ["O", "36f", 0.0224, 0.1793, 0.3869]], "relaxed_in": "r²SCAN", "starting_structure": "a guess, made by putting other elements into another crystal's structure, and relaxing or resizing it with learned potentials"}, "ground_state": {"method": "r²SCAN", "program": "our DFT code", "energy_above_hull_meV_per_atom": 0, "magnetic_order": "none"}, "run_times": {"this_property": ["Our DFT code, r²SCAN single point with density of states, 2 runs (22 atoms, 4×4×4 k-mesh, 8×8×8 k-mesh for the density of states): 20 to 28 s each on 16 vCPUs (AMD EPYC).", "Of these, the runs added for the analysis of the shells (methods run: r²SCAN) used 5.3 vCPU-minutes.", "Of these, the runs added for the analysis of the band edges (methods run: r²SCAN) used 7.5 vCPU-minutes.", "A calculation may also rest on runs that weren't added for it."]}}